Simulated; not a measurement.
{"formula": "FrRb2TaTe4", "space_group": "I-42m", "property": "effective masses", "method": {"name": "r²SCAN+rVV10 without spin–orbit coupling or phonons, as the bare bands' conductivity masses, averaged over each edge's carriers at 300 K", "program": "The DFT code and BoltzTraP2 26.3.1", "known_error": "In our tests against HSE06 with spin–orbit coupling, r²SCAN's mean masses were 8% off for the electrons of 12 semiconductors and 13% off for the holes of nine, which were mostly too light."}, "notes": ["A carrier's mass is the harmonic mean over directions.", "The distance to the next band is the least at one k-point, among the states within 0.1 eV of the edge.", "Spin–orbit coupling on its heavy atoms can change the masses markedly.", "Coordinates of k are in the reciprocal axes of the conventional cell.", "The remaining notes are on the crystal's structure and ground state.", "Nearly all the compounds of Fr from which the hull is built are copies of like elements' compounds, so a missing competing phase is likelier than usual.", "The gap in r²SCAN+rVV10 is typically 20 to 30% too narrow, by our tests.", "With spin–orbit coupling a gap in r²SCAN+rVV10 is usually too narrow, so it needn't be nearer the real one than the gap without."], "structure": {"cell": {"a": 8.734, "c": 9.269}, "sites": [["Fr", "2a", 0, 0, 0], ["Rb", "4c", 0, 0.5, 0], ["Ta", "2b", 0, 0, 0.5], ["Te", "8i", 0.1736, 0.1736, 0.3368]], "relaxed_in": "r²SCAN+rVV10", "starting_structure": "a guess, made by putting other elements into another crystal's structure, with its cell estimated from like compounds, by learned potentials and a fit to DFT's volumes"}, "values": {"electron_mass_mₑ": 0.89, "electron_masses_by_direction_mₑ": {"in the ab plane": 0.99, "along c": 0.73}, "electron_density_of_states_mass_mₑ": 1.0, "effective_density_of_conduction_states_at_300_K_per_cm3": 2.5e+19, "conduction_bottom_at": "zone-boundary point k = (0, 0, 1)", "distance_to_the_next_conduction_band_eV": 0.0, "hole_mass_mₑ": 1.1, "hole_masses_by_direction_mₑ": {"in the ab plane": 1.1, "along c": 1.0}, "hole_density_of_states_mass_mₑ": 0.97, "effective_density_of_valence_states_at_300_K_per_cm3": 2.4e+19, "valence_top_at": "zone-boundary point k = (0, 0, 1)", "distance_to_the_next_valence_band_eV": 0.09}, "ground_state": {"method": "r²SCAN+rVV10", "program": "dft", "energy_above_hull_meV_per_atom": 28, "magnetic_order": "none"}, "run_times": {"this_property": ["r²SCAN+rVV10 single point with band energies (8 atoms, 3×3×3 k-mesh, bands at 27 k-points): 22 s on 4 vCPUs (AMD EPYC).", "r²SCAN+rVV10 single point with band energies, 4 runs (8 atoms, 3×3×3 k-mesh): from 13 s (bands at 68 k-points) to 1.7 min (bands at 320 k-points) on 16 vCPUs, summing to 3.3 min.", "BoltzTraP2, band interpolation and Boltzmann transport (8 atoms, 5 bands, 151 irreducible k-points): 5 s on 4 vCPUs (Intel Xeon).", "Together these used 55 vCPU-minutes."]}}